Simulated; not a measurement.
{"series": "The (110) films of Nb (bcc), with H on the upper face", "what_changes": "the thickness", "about": "These values are gathered from the members' own records, and the series may have further members that aren't given here. A pair of members is compared in the methods that have both. The methods disagree on it if two put it in opposite orders, each by more than any stated margin, and it's otherwise too close to tell if one is within that margin. Signs are counted likewise. A percentage is null where the mean size is within the margin. Agreement between methods doesn't show that they're right.", "quantities": [{"quantity": "the ballistic conductance per area along [1-1-1], in 1/(fΩ m²)", "methods_and_checks": ["Plane-wave DFT in VASP, for perfect, free-standing cuts through the crystal, relaxed in r²SCAN, and scaled to each other method's lattice. The cover has one atom in every 2 repeats of the bare film, or 6.4 per nm². It's perfectly ordered, so it changes the bands but scatters nothing. Its atoms lie 3.3 Å apart, in rows that are 4.7 Å apart and run at 55° to [1-1-1] and 0° to [001]. Sizes are nominal. The ballistic conductance counts the open channels at 300 K, and isn't a resistivity. It hasn't been checked against measurements."], "members": [{"member": "0.70 nm, of Nb6H", "r²SCAN": 1.09, "PBEsol": 1.17, "RPBE": 1.09}, {"member": "1.17 nm, of Nb10H", "r²SCAN": 1.18, "PBEsol": 1.19, "RPBE": 1.16}], "agreement": {"margin": 0.06, "all methods": {"on_each_member's_sign": {"agree": 2, "disagree": 0}, "on_each_pair's_order": {"agree": 0, "disagree": 0, "too_close_to_tell": 1}}, "PBEsol against r²SCAN": {"on_each_member's_sign": {"agree": 2, "disagree": 0}, "on_each_pair's_order": {"agree": 0, "disagree": 0, "too_close_to_tell": 1}, "mean_difference": 0.045, "mean_absolute_difference_as_percent_of_the_mean_size": 4.0, "mean_absolute_difference_in_changes_between_members_as_percent_of_their_mean_size": 77.8}, "RPBE against r²SCAN": {"on_each_member's_sign": {"agree": 2, "disagree": 0}, "on_each_pair's_order": {"agree": 1, "disagree": 0}, "mean_difference": -0.01, "mean_absolute_difference_as_percent_of_the_mean_size": 0.9, "mean_absolute_difference_in_changes_between_members_as_percent_of_their_mean_size": 22.2}}}, {"quantity": "the ballistic conductance per area along [001], in 1/(fΩ m²)", "methods_and_checks": ["Plane-wave DFT in VASP, for perfect, free-standing cuts through the crystal, relaxed in r²SCAN, and scaled to each other method's lattice. The cover has one atom in every 2 repeats of the bare film, or 6.4 per nm². It's perfectly ordered, so it changes the bands but scatters nothing. Its atoms lie 3.3 Å apart, in rows that are 4.7 Å apart and run at 55° to [1-1-1] and 0° to [001]. Sizes are nominal. The ballistic conductance counts the open channels at 300 K, and isn't a resistivity. It hasn't been checked against measurements."], "members": [{"member": "0.70 nm, of Nb6H", "r²SCAN": 1.37, "PBEsol": 1.41, "RPBE": 1.34}, {"member": "1.17 nm, of Nb10H", "r²SCAN": 1.49, "PBEsol": 1.5, "RPBE": 1.46}], "agreement": {"margin": 0.06, "all methods": {"on_each_member's_sign": {"agree": 2, "disagree": 0}, "on_each_pair's_order": {"agree": 1, "disagree": 0}}, "PBEsol against r²SCAN": {"on_each_member's_sign": {"agree": 2, "disagree": 0}, "on_each_pair's_order": {"agree": 1, "disagree": 0}, "mean_difference": 0.025, "mean_absolute_difference_as_percent_of_the_mean_size": 1.7, "mean_absolute_difference_in_changes_between_members_as_percent_of_their_mean_size": 25.0}, "RPBE against r²SCAN": {"on_each_member's_sign": {"agree": 2, "disagree": 0}, "on_each_pair's_order": {"agree": 1, "disagree": 0}, "mean_difference": -0.03, "mean_absolute_difference_as_percent_of_the_mean_size": 2.1, "mean_absolute_difference_in_changes_between_members_as_percent_of_their_mean_size": 0.0}}}, {"quantity": "the adsorption energy over half a molecule, in eV", "methods_and_checks": ["Plane-wave DFT in VASP, for perfect, free-standing cuts through the crystal, relaxed in r²SCAN, and scaled to each other method's lattice. The cover has one atom in every 2 repeats of the bare film, or 6.4 per nm². It's perfectly ordered, so it changes the bands but scatters nothing. Its atoms lie 3.3 Å apart, in rows that are 4.7 Å apart and run at 55° to [1-1-1] and 0° to [001]. Sizes are nominal. The ballistic conductance counts the open channels at 300 K, and isn't a resistivity. It hasn't been checked against measurements."], "members": [{"member": "0.70 nm, of Nb6H", "r²SCAN": -1.02, "PBEsol": -1.04, "RPBE": -0.8}, {"member": "1.17 nm, of Nb10H", "r²SCAN": -1.01, "PBEsol": -1.04, "RPBE": -0.8}], "agreement": {"margin": 0.03, "all methods": {"on_each_member's_sign": {"agree": 2, "disagree": 0}, "on_each_pair's_order": {"agree": 0, "disagree": 0, "too_close_to_tell": 1}}, "PBEsol against r²SCAN": {"on_each_member's_sign": {"agree": 2, "disagree": 0}, "on_each_pair's_order": {"agree": 0, "disagree": 0, "too_close_to_tell": 1}, "mean_difference": -0.025, "mean_absolute_difference_as_percent_of_the_mean_size": 2.5, "mean_absolute_difference_in_changes_between_members_as_percent_of_their_mean_size": null}, "RPBE against r²SCAN": {"on_each_member's_sign": {"agree": 2, "disagree": 0}, "on_each_pair's_order": {"agree": 0, "disagree": 0, "too_close_to_tell": 1}, "mean_difference": 0.215, "mean_absolute_difference_as_percent_of_the_mean_size": 21.2, "mean_absolute_difference_in_changes_between_members_as_percent_of_their_mean_size": null}}}]}